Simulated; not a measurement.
{"material": "P4₂/mnm IrO₂(101) on P4₂/mbc PdSe(110)", "family": "metals on semiconductors and insulators", "design": {"substrate": "PdSe", "film": "IrO2", "fit": 1}, "method": "One abrupt interface between two stoichiometric slabs in vacuum, at 0 K, with the film strained to the substrate. Indices are on the axes of each space group's standard setting. Each crystal was relaxed beforehand in r²SCAN+rVV10 in VASP. The learned potential PET-MAD ranked its faces and endings, and with D3 chose the arrangement, and but for magnetic metals and some other magnets set the film's thinning and inner displacements and each slab's far face, which DFT holds as they are. r²SCAN+rVV10 in our DFT code (PAW, 480 eV, dipole correction) relaxed up to 6 Å on each side of the interface, and the same atoms of each slab alone, for up to three pairs of endings. The values are those of the pair with the highest work of separation less the cost of its two cuts, which is the potential's less what the bare slabs gain in DFT. Band edges are those of the unstrained bulk crystals in HSE06, plus any spin–orbit shift from r²SCAN in VASP, lined up by the atoms' potentials in each slab's middle, and followed to the interface along any field there.", "check_against_measurements": {"summary": "The barriers were compared with published measurements on 249 pairs, whatever face was measured and with a pair's two barriers related by its measured gap, and were 0.45 eV off for electrons and 0.53 for holes (root mean square), with the largest misses on wide gaps. Their differences between two substrates under one metal beat predicting none, though for electrons only narrowly without the gaps of over 5 eV, but those between two metals on one substrate didn't: they were 0.44 eV off against 0.38, though 70% of those measured at 0.2 eV or more had the right sign. The works were compared with those of 62 pairs, mostly from liquid drops on ceramics or glass and then raised by 28% (the median by which the solid metals' calculated surface energies exceed their liquids' measured surface tensions), and were 0.76 J/m² too high on average, most of all on nitrides, SiC and diamond, and their differences were worse than predicting none (1.04 against 0.54 J/m²). The dipole is unchecked. Where two metals' barriers were calculated to differ by 0.65 eV or more, the measured difference was typically a third of that, so a ranking of metals is the calculation's, and may not hold in real contacts. The 25 electron barriers that were calculated at 0.6 eV or less, with 1.5 eV or more for holes, were 0.5 eV too low on average. About a fifth of the library was added after this comparison: most of its magnets, ordered alloys and semimetals, every crystal of over 24 atoms, and those with Pr, Nd or a noble gas. Eleven electron barriers with those metals, seven of them Cr's, were then 0.77 eV off, or 0.43 without Cr on BN, which was 2.2 eV too low. Three more were stopped unfinished.", "properties": {"electron barrier": {"bar": "missed, with an error in a change of substrate of 0.63 eV, against a bar of 0.40 and 1.31 for predicting no change", "least_change_taken_as_resolved": "0.65 eV"}, "hole barrier": {"bar": "missed, with an error in a change of substrate of 0.80 eV, against a bar of 0.40 and 1.71 for predicting no change", "least_change_taken_as_resolved": "0.8 eV"}}, "failed": {"a barrier's change between two metals on one substrate": "an error of 0.44 eV, against a bar of 0.40 and 0.38 for predicting no change", "work of separation": "an error in a change of 1.04 J/m², against a bar of 0.45 and 0.54 for predicting no change"}}, "known_limit": "Against measurements of liquid metals on crystals with a gap, this method's works of separation did worse than predicting no change. They are those of ideal, clean faces, and can be many times the measured ones, above all on diamond, SiC and nitrides.", "warnings": ["Only those faces of PdSe that have small cells were tried, so it may have one of lower energy.", "Nothing tests how far the two crystals would react in time, or whether this interface could be grown. Other faces, endings or oxygen contents can give very different values."], "caution": "Some of these results are doubtful; see the notes after them.", "substrate": {"formula": "PdSe", "space_group": "P4_2/mbc", "lattice_lengths_A": [11.649, 11.649, 7.026], "face": "(110)", "cells_in_the_ending": 1, "outer_planes_before_relaxing": "Se₄, Pd₂ at 1.3 Å, Pd₂ at 1.6 Å, Pd₂ at 2.0 Å", "on_the_relaxed_bare_face": "each element's outermost atom lies at a depth of 0.0 Å for Se and 1.3 Å for Pd", "hse06_gap_eV": 0.91, "r2scan_rvv10_gap_without_spin_orbit_coupling_eV": 0.36, "spin_orbit_coupling_included": true, "bare_ionisation_energy_eV": 6.23, "bare_electron_affinity_eV": 5.32}, "film": {"formula": "IrO2", "space_group": "P4_2/mnm", "lattice_lengths_A": [4.47, 4.47, 3.159], "face": "(101)", "cells_in_the_ending": 1, "outer_planes_before_relaxing": "O₂, Ir₂ at 0.8 Å, O₂ at 1.6 Å, O₂ at 2.6 Å", "on_the_relaxed_bare_face": "each element's outermost atom lies at a depth of 0.0 Å for O and 0.9 Å for Ir", "note": "The lattice lengths are the unstrained crystal's, and the bare levels the strained film's.", "bare_work_function_eV": 5.46}, "fit": "5 cells of IrO₂(101) on 1 of PdSe(110), with [1-1-1] along [001], in 115.7 Å² and 294 atoms; the film is strained by −0.6% and −4.8% in the plane and +2.4% along its normal", "values": {"electron_barrier_eV": 0.15, "hole_barrier_eV": 0.75, "work_of_separation_J_per_m2": 0.53, "shortest_distance_across_A": 2.45, "interface_dipole_eV": -0.02}, "standard_errors": {"electron_barrier_eV": 0.2, "hole_barrier_eV": 0.2, "interface_dipole_eV": 0.2}, "definitions": {"electron_barrier_eV": "The substrate's conduction edge less the Fermi level.", "hole_barrier_eV": "The Fermi level less the substrate's valence edge.", "work_of_separation_J_per_m2": "The energy to part the interface into two relaxed slabs, with the film still strained.", "shortest_distance_across_A": "The shortest distance between an atom of the substrate and one of the film.", "interface_dipole_eV": "How far joining raises the film's levels against the substrate's, from where a common vacuum level puts them.", "standard_errors": "Rough allowances for tied endings, a field in a slab, charge in r²SCAN's bands or a semimetal's gap on the k-mesh. They aren't statistical, and leave out the method's own error."}, "search": ["the learned potential PET-MAD, with D3's dispersion, relaxed 32 placings, and has a work of separation of 0.50 J/m² for this one", "PdSe ends, before relaxing and in one cell of its face, in Se₄, Pd₂ at 1.3 Å, Pd₂ at 1.6 Å, Pd₂ at 2.0 Å", "IrO₂ ends, before relaxing and in one cell of its face, in O₂, Ir₂ at 0.8 Å, O₂ at 1.6 Å, O₂ at 2.6 Å"], "other_endings": [], "bonding": "shortest distance across 2.45 Å (Ir–Se, the film's atom first); contacts within 1.17 times their covalent radii and 0.7 Å of both atoms' shortest: Ir–Se 3.5 per nm² at 2.45–2.50 Å", "structure": {"cell_A": [[7.026, 0.0, 0.0], [0.0, 16.474, 0.0], [0.0, 0.0, 53.76]], "symbols": "Se Se Se Se Pd Pd Pd Pd Pd Pd Pd Pd Se Se Se Se Se Se Pd Pd Pd Pd Pd Pd Se Se Se Se Pd Pd Se Se Se Se Se Se Pd Pd Pd Pd Pd Pd Pd Pd Se Se Se Se Se Se Se Se Pd Pd Pd Pd Pd Pd Pd Pd Se Se Se Se Se Se Pd Pd Pd Pd Pd Pd Se Se Se Se Pd Pd Se Se Se Se Se Se Pd Pd Pd Pd Pd Pd Pd Pd Se Se Se Se Se Se Se Se Pd Pd Pd Pd Pd Pd Pd Pd Se Se Se Se Se Se Pd Pd Pd Pd Pd Pd Se Se Se Se Pd Pd Se Se Se Se Se Se Pd Pd Pd Pd Pd Pd Pd Pd Se Se Se Se O O Ir Ir O O O O Ir Ir O O O O Ir Ir O O O O Ir Ir O O O O Ir Ir O O O O Ir Ir O O O O Ir Ir O O O O Ir Ir O O O O Ir Ir O O O O Ir Ir O O O O Ir Ir O O O O Ir Ir O O O O Ir Ir O O O O Ir Ir O O O O Ir Ir O O O O Ir Ir O O O O Ir Ir O O O O Ir Ir O O O O Ir Ir O O O O Ir Ir O O O O Ir Ir O O O O Ir Ir O O O O Ir Ir O O O O Ir Ir O O O O Ir Ir O O", "substrate_atoms": 144, "positions_from_the_learned_potential_A": [[5.35, 5.36, 7.05], [1.64, 5.36, 7.05], [1.83, 2.92, 7.04], [5.17, 2.92, 7.04], [3.49, 6.33, 8.38], [7.01, 1.94, 8.36], [3.5, 3.44, 8.77], [7.01, 4.82, 8.79], [7.0, 9.51, 10.02], [3.51, 15.45, 10.24], [1.29, 12.09, 10.13], [5.65, 12.08, 10.11], [1.89, 7.66, 9.89], [5.1, 7.66, 9.89], [1.6, 0.62, 9.91], [5.42, 0.61, 9.91], [5.25, 4.12, 10.29], [1.75, 4.12, 10.29], [0.0, 15.51, 10.87], [3.5, 9.2, 10.9], [1.77, 6.02, 11.79], [5.26, 2.23, 11.79], [1.75, 2.23, 11.79], [5.24, 6.02, 11.79], [1.79, 10.62, 11.86], [5.24, 14.0, 11.58], [1.79, 14.01, 11.57], [5.23, 10.61, 11.86], [7.02, 9.28, 12.73], [3.51, 15.28, 12.89], [1.76, 4.12, 13.37], [5.27, 4.12, 13.37], [5.09, 0.55, 13.54], [1.93, 0.55, 13.54], [5.44, 7.68, 13.54], [1.58, 7.68, 13.54], [5.27, 12.36, 13.64], [1.76, 12.36, 13.64], [0.0, 15.78, 14.46], [3.51, 8.94, 14.46], [3.51, 4.85, 14.86], [0.0, 3.38, 14.86], [3.51, 1.44, 15.2], [0.0, 6.8, 15.2], [5.44, 14.11, 15.35], [1.58, 14.11, 15.35], [1.93, 10.6, 15.35], [5.09, 10.6, 15.35], [1.58, 2.36, 16.45], [5.44, 2.36, 16.45], [5.09, 5.87, 16.45], [1.93, 5.87, 16.45], [3.51, 15.03, 16.6], [0.0, 9.68, 16.6], [3.51, 11.62, 16.94], [0.0, 13.09, 16.94], [0.0, 0.7, 17.34], [3.51, 7.54, 17.34], [1.76, 4.12, 18.16], [5.27, 4.12, 18.16], [1.93, 15.92, 18.27], [5.09, 15.92, 18.27], [1.58, 8.79, 18.27], [5.44, 8.79, 18.27], [5.27, 12.36, 18.43], [1.76, 12.36, 18.43], [0.0, 7.2, 19.29], [3.51, 1.04, 19.29], [1.76, 14.21, 20.02], [5.27, 10.5, 20.02], [1.76, 10.5, 20.02], [5.27, 14.21, 20.02], [1.76, 2.53, 20.02], [5.27, 5.71, 20.02], [1.76, 5.71, 20.02], [5.27, 2.53, 20.02], [0.0, 1.04, 20.75], [3.51, 7.2, 20.75], [1.76, 12.36, 21.61], [5.27, 12.36, 21.61], [5.09, 8.79, 21.77], [1.93, 8.79, 21.77], [5.44, 15.92, 21.77], [1.58, 15.92, 21.77], [5.27, 4.12, 21.88], [1.76, 4.12, 21.88], [0.0, 7.54, 22.7], [3.51, 0.7, 22.7], [3.51, 13.09, 23.1], [0.0, 11.62, 23.1], [3.51, 9.68, 23.44], [0.0, 15.03, 23.44], [5.44, 5.87, 23.58], [1.58, 5.87, 23.58], [1.93, 2.36, 23.58], [5.09, 2.36, 23.58], [1.58, 10.6, 24.69], [5.44, 10.6, 24.69], [5.09, 14.11, 24.69], [1.93, 14.11, 24.69], [3.51, 6.8, 24.84], [0.0, 1.44, 24.84], [3.51, 3.38, 25.18], [0.0, 4.85, 25.18], [0.0, 8.94, 25.58], [3.51, 15.78, 25.58], [1.76, 12.36, 26.4], [5.27, 12.36, 26.4], [1.93, 7.68, 26.5], [5.09, 7.68, 26.5], [1.58, 0.55, 26.5], [5.44, 0.55, 26.5], [5.27, 4.12, 26.67], [1.76, 4.12, 26.67], [7.02, 15.47, 27.51], [3.52, 9.25, 27.48], [1.77, 6.01, 28.24], [5.3, 2.24, 28.24], [1.75, 2.23, 28.24], [5.23, 5.99, 28.24], [1.84, 10.76, 28.3], [5.3, 13.95, 28.27], [1.73, 13.98, 28.22], [5.3, 10.69, 28.2], [0.05, 9.39, 29.14], [3.52, 15.31, 29.1], [1.73, 4.12, 29.73], [5.23, 4.11, 29.83], [5.18, 0.5, 29.97], [1.94, 0.52, 30.02], [5.42, 7.71, 29.96], [1.64, 7.72, 30.06], [5.31, 12.25, 29.98], [2.63, 12.46, 29.79], [7.01, 0.87, 31.61], [3.65, 7.33, 31.63], [3.38, 4.54, 31.42], [0.07, 3.7, 31.41], [3.6, 1.52, 31.52], [6.98, 6.7, 31.52], [1.65, 2.11, 32.81], [5.53, 2.46, 32.75], [5.1, 5.55, 32.76], [1.91, 6.18, 32.83], [1.28, 13.24, 46.72], [3.05, 11.19, 46.63], [1.39, 11.59, 45.82], [4.75, 11.43, 45.82], [4.12, 13.12, 44.97], [2.33, 15.13, 45.03], [4.15, 11.01, 43.99], [1.65, 12.22, 43.96], [4.07, 9.28, 43.19], [3.4, 12.61, 43.18], [2.64, 14.18, 42.32], [5.11, 12.93, 42.35], [2.69, 12.06, 41.38], [4.44, 10.02, 41.35], [2.66, 10.37, 40.53], [1.96, 13.66, 40.53], [5.45, 11.96, 39.68], [3.69, 14.0, 39.72], [1.28, 13.13, 38.75], [3.03, 11.1, 38.72], [1.26, 11.44, 37.87], [4.75, 11.42, 37.89], [3.96, 13.0, 37.09], [2.23, 15.09, 37.12], [4.04, 10.92, 36.11], [1.59, 12.18, 36.04], [6.75, 12.4, 35.24], [3.38, 12.59, 35.24], [2.61, 14.03, 34.3], [5.09, 12.82, 34.41], [4.09, 0.07, 46.72], [5.86, 14.48, 46.63], [4.2, 14.89, 45.82], [0.54, 14.72, 45.82], [6.93, 16.42, 44.97], [5.14, 1.95, 45.03], [6.96, 14.3, 43.99], [4.46, 15.51, 43.96], [6.88, 12.57, 43.19], [6.21, 15.9, 43.18], [5.45, 1.0, 42.32], [0.9, 16.22, 42.35], [5.5, 15.35, 41.38], [0.23, 13.31, 41.35], [5.47, 13.66, 40.53], [4.77, 0.48, 40.53], [1.21, 15.25, 39.68], [6.5, 0.84, 39.72], [4.08, 16.42, 38.74], [5.8, 14.37, 38.71], [4.02, 14.72, 37.89], [0.5, 14.69, 37.89], [6.7, 16.27, 37.1], [5.04, 1.97, 37.11], [6.8, 14.14, 36.12], [4.33, 15.39, 36.06], [2.48, 15.67, 35.24], [6.11, 15.78, 35.27], [5.17, 0.7, 34.47], [0.77, 16.0, 34.44], [2.68, 6.66, 46.72], [4.45, 4.6, 46.63], [2.8, 5.0, 45.82], [6.16, 4.84, 45.82], [5.52, 6.53, 44.97], [3.73, 8.54, 45.03], [5.56, 4.42, 43.99], [3.05, 5.63, 43.96], [5.48, 2.69, 43.19], [4.8, 6.02, 43.18], [4.04, 7.59, 42.32], [6.52, 6.34, 42.35], [4.09, 5.47, 41.38], [5.85, 3.43, 41.35], [4.07, 3.78, 40.53], [3.37, 7.07, 40.53], [6.84, 5.36, 39.67], [5.11, 7.41, 39.71], [2.75, 6.55, 38.72], [4.46, 4.46, 38.68], [2.69, 4.84, 37.86], [6.19, 4.84, 37.85], [5.39, 6.43, 37.06], [3.73, 8.56, 37.12], [5.6, 4.32, 35.97], [3.13, 5.51, 35.95], [1.33, 5.9, 35.22], [4.94, 6.0, 35.15], [4.17, 7.6, 34.34], [6.68, 6.55, 34.56], [6.9, 3.36, 46.72], [1.64, 1.31, 46.63], [7.01, 1.71, 45.82], [3.35, 1.54, 45.82], [2.71, 3.24, 44.97], [0.92, 5.25, 45.03], [2.75, 1.12, 43.99], [0.24, 2.33, 43.96], [2.67, 15.87, 43.19], [1.99, 2.72, 43.18], [1.23, 4.3, 42.32], [3.71, 3.05, 42.35], [1.28, 2.17, 41.38], [3.04, 0.13, 41.35], [1.26, 0.48, 40.53], [0.56, 3.78, 40.53], [4.01, 2.07, 39.68], [2.29, 4.13, 39.7], [6.94, 3.24, 38.71], [1.59, 1.17, 38.68], [6.83, 1.54, 37.86], [3.31, 1.53, 37.88], [2.5, 3.11, 37.07], [0.91, 5.29, 37.1], [2.61, 0.98, 36.05], [0.14, 2.12, 35.95], [5.34, 2.5, 35.2], [1.9, 2.62, 35.21], [1.06, 4.18, 34.53], [3.62, 3.06, 34.56], [5.49, 9.95, 46.72], [0.24, 7.89, 46.63], [5.61, 8.3, 45.82], [1.94, 8.13, 45.82], [1.31, 9.83, 44.97], [6.54, 11.83, 45.03], [1.34, 7.71, 43.99], [5.86, 8.92, 43.96], [1.26, 5.99, 43.19], [0.59, 9.31, 43.18], [6.85, 10.89, 42.32], [2.3, 9.63, 42.35], [6.9, 8.76, 41.38], [1.63, 6.72, 41.35], [6.88, 7.07, 40.53], [6.18, 10.36, 40.53], [2.63, 8.66, 39.69], [0.89, 10.7, 39.71], [5.52, 9.85, 38.74], [0.25, 7.78, 38.7], [5.51, 8.15, 37.88], [1.98, 8.13, 37.88], [1.22, 9.73, 37.07], [6.5, 11.78, 37.1], [1.42, 7.66, 36.04], [5.87, 8.91, 36.07], [3.99, 9.18, 35.27], [0.63, 9.32, 35.24], [6.87, 10.76, 34.31], [2.35, 9.6, 34.43]], "relaxed_positions_A": [[5.35, 5.36, 7.05], [1.64, 5.36, 7.05], [1.83, 2.92, 7.04], [5.17, 2.92, 7.04], [3.49, 6.33, 8.38], [7.01, 1.94, 8.36], [3.5, 3.44, 8.77], [7.01, 4.82, 8.79], [7.0, 9.51, 10.02], [3.51, 15.45, 10.24], [1.29, 12.09, 10.13], [5.65, 12.08, 10.11], [1.89, 7.66, 9.89], [5.1, 7.66, 9.89], [1.6, 0.62, 9.91], [5.42, 0.61, 9.91], [5.25, 4.12, 10.29], [1.75, 4.12, 10.29], [0.0, 15.51, 10.87], [3.5, 9.2, 10.9], [1.77, 6.02, 11.79], [5.26, 2.23, 11.79], [1.75, 2.23, 11.79], [5.24, 6.02, 11.79], [1.79, 10.62, 11.86], [5.24, 14.0, 11.58], [1.79, 14.01, 11.57], [5.23, 10.61, 11.86], [7.02, 9.28, 12.73], [3.51, 15.28, 12.89], [1.76, 4.12, 13.37], [5.27, 4.12, 13.37], [5.09, 0.55, 13.54], [1.93, 0.55, 13.54], [5.44, 7.68, 13.54], [1.58, 7.68, 13.54], [5.27, 12.36, 13.64], [1.76, 12.36, 13.64], [0.0, 15.78, 14.46], [3.51, 8.94, 14.46], [3.51, 4.85, 14.86], [0.0, 3.38, 14.86], [3.51, 1.44, 15.2], [0.0, 6.8, 15.2], [5.44, 14.11, 15.35], [1.58, 14.11, 15.35], [1.93, 10.6, 15.35], [5.09, 10.6, 15.35], [1.58, 2.36, 16.45], [5.44, 2.36, 16.45], [5.09, 5.87, 16.45], [1.93, 5.87, 16.45], [3.51, 15.03, 16.6], [0.0, 9.68, 16.6], [3.51, 11.62, 16.94], [0.0, 13.09, 16.94], [0.0, 0.7, 17.34], [3.51, 7.54, 17.34], [1.76, 4.12, 18.16], [5.27, 4.12, 18.16], [1.93, 15.92, 18.27], [5.09, 15.92, 18.27], [1.58, 8.79, 18.27], [5.44, 8.79, 18.27], [5.27, 12.36, 18.43], [1.76, 12.36, 18.43], [0.0, 7.2, 19.29], [3.51, 1.04, 19.29], [1.76, 14.21, 20.02], [5.27, 10.5, 20.02], [1.76, 10.5, 20.02], [5.27, 14.21, 20.02], [1.76, 2.53, 20.02], [5.27, 5.71, 20.02], [1.76, 5.71, 20.02], [5.27, 2.53, 20.02], [0.0, 1.04, 20.75], [3.51, 7.2, 20.75], [1.76, 12.36, 21.61], [5.27, 12.36, 21.61], [5.09, 8.79, 21.77], [1.93, 8.79, 21.77], [5.44, 15.92, 21.77], [1.58, 15.92, 21.77], [5.27, 4.12, 21.88], [1.76, 4.12, 21.88], [0.0, 7.54, 22.7], [3.51, 0.7, 22.7], [3.51, 13.09, 23.1], [0.0, 11.62, 23.1], [3.51, 9.68, 23.44], [0.0, 15.03, 23.44], [5.44, 5.87, 23.58], [1.58, 5.87, 23.58], [1.93, 2.36, 23.58], [5.09, 2.36, 23.58], [1.58, 10.6, 24.69], [5.44, 10.6, 24.69], [5.09, 14.11, 24.69], [1.93, 14.11, 24.69], [3.51, 6.8, 24.84], [0.0, 1.44, 24.84], [3.51, 3.38, 25.18], [0.0, 4.85, 25.18], [0.0, 8.94, 25.58], [3.51, 15.78, 25.58], [1.76, 12.36, 26.4], [5.27, 12.36, 26.4], [1.93, 7.68, 26.5], [5.09, 7.68, 26.5], [1.58, 0.55, 26.5], [5.44, 0.55, 26.5], [5.27, 4.12, 26.67], [1.76, 4.12, 26.67], [7.01, 15.46, 27.55], [3.51, 9.27, 27.52], [1.78, 6.01, 28.25], [5.27, 2.25, 28.25], [1.76, 2.23, 28.25], [5.25, 5.98, 28.24], [1.83, 10.79, 28.32], [5.29, 13.93, 28.27], [1.71, 13.95, 28.25], [5.3, 10.74, 28.24], [0.03, 9.39, 29.13], [3.5, 15.32, 29.08], [1.76, 4.12, 29.75], [5.25, 4.12, 29.82], [5.15, 0.49, 29.97], [1.91, 0.49, 30.02], [5.4, 7.71, 29.96], [1.64, 7.73, 30.05], [5.48, 12.27, 30.05], [2.8, 12.46, 29.75], [6.97, 0.85, 31.64], [3.61, 7.37, 31.62], [3.41, 4.58, 31.41], [0.08, 3.65, 31.37], [3.56, 1.5, 31.51], [6.99, 6.72, 31.51], [1.61, 2.09, 32.82], [5.51, 2.52, 32.72], [5.08, 5.6, 32.77], [1.91, 6.17, 32.83], [1.27, 13.27, 46.76], [3.04, 11.21, 46.67], [1.38, 11.62, 45.85], [4.74, 11.45, 45.86], [4.1, 13.15, 45.01], [2.31, 15.15, 45.06], [4.14, 11.03, 44.03], [1.64, 12.24, 44.0], [4.06, 9.3, 43.23], [3.38, 12.63, 43.22], [2.62, 14.2, 42.36], [5.1, 12.95, 42.39], [2.68, 12.08, 41.42], [4.43, 10.04, 41.39], [2.65, 10.39, 40.57], [1.95, 13.68, 40.57], [5.44, 11.98, 39.71], [3.68, 14.02, 39.75], [1.27, 13.14, 38.8], [3.02, 11.12, 38.76], [1.26, 11.45, 37.91], [4.75, 11.43, 37.92], [3.98, 13.01, 37.1], [2.24, 15.07, 37.14], [4.04, 10.91, 36.15], [1.61, 12.18, 36.08], [6.77, 12.4, 35.28], [3.38, 12.57, 35.28], [2.65, 14.04, 34.4], [5.1, 12.78, 34.49], [4.08, 0.09, 46.76], [5.85, 14.51, 46.67], [4.19, 14.91, 45.85], [0.52, 14.74, 45.86], [6.91, 16.44, 45.01], [5.12, 1.97, 45.06], [6.95, 14.33, 44.03], [4.45, 15.53, 44.0], [6.87, 12.6, 43.23], [6.19, 15.92, 43.22], [5.43, 1.02, 42.36], [0.88, 16.25, 42.39], [5.49, 15.38, 41.42], [0.21, 13.33, 41.39], [5.46, 13.68, 40.57], [4.76, 0.5, 40.57], [1.21, 15.27, 39.71], [6.49, 0.85, 39.75], [4.07, 16.44, 38.79], [5.8, 14.39, 38.76], [4.03, 14.74, 37.92], [0.5, 14.7, 37.93], [6.73, 16.27, 37.12], [5.04, 1.95, 37.14], [6.81, 14.14, 36.17], [4.35, 15.42, 36.1], [2.49, 15.7, 35.3], [6.12, 15.78, 35.32], [5.28, 0.74, 34.52], [0.79, 15.98, 34.52], [2.67, 6.68, 46.76], [4.44, 4.62, 46.67], [2.79, 5.03, 45.85], [6.15, 4.86, 45.86], [5.51, 6.56, 45.01], [3.72, 8.56, 45.06], [5.55, 4.44, 44.03], [3.04, 5.65, 44.0], [5.46, 2.71, 43.23], [4.79, 6.04, 43.22], [4.03, 7.61, 42.36], [6.5, 6.36, 42.39], [4.08, 5.49, 41.42], [5.83, 3.45, 41.39], [4.06, 3.8, 40.57], [3.35, 7.09, 40.57], [6.83, 5.38, 39.7], [5.1, 7.43, 39.74], [2.73, 6.56, 38.77], [4.45, 4.49, 38.73], [2.69, 4.85, 37.89], [6.19, 4.84, 37.89], [5.42, 6.44, 37.1], [3.73, 8.55, 37.16], [5.59, 4.32, 36.03], [3.13, 5.51, 36.02], [1.35, 5.88, 35.24], [4.95, 5.99, 35.18], [4.18, 7.58, 34.43], [6.69, 6.5, 34.57], [6.89, 3.38, 46.76], [1.63, 1.33, 46.67], [7.0, 1.73, 45.85], [3.34, 1.56, 45.86], [2.7, 3.26, 45.01], [0.91, 5.27, 45.06], [2.74, 1.15, 44.03], [0.23, 2.36, 44.0], [2.65, 15.89, 43.23], [1.98, 2.74, 43.22], [1.22, 4.32, 42.36], [3.69, 3.07, 42.39], [1.27, 2.2, 41.42], [3.02, 0.16, 41.39], [1.25, 0.5, 40.57], [0.54, 3.8, 40.57], [4.01, 2.09, 39.71], [2.28, 4.15, 39.73], [6.92, 3.26, 38.76], [1.58, 1.19, 38.73], [6.83, 1.55, 37.9], [3.31, 1.54, 37.92], [2.52, 3.12, 37.11], [0.91, 5.26, 37.12], [2.6, 0.98, 36.13], [0.13, 2.17, 36.01], [5.34, 2.52, 35.22], [1.9, 2.62, 35.25], [1.1, 4.17, 34.52], [3.61, 2.98, 34.55], [5.48, 9.97, 46.76], [0.23, 7.92, 46.67], [5.6, 8.32, 45.85], [1.93, 8.15, 45.86], [1.29, 9.85, 45.01], [6.53, 11.86, 45.06], [1.33, 7.74, 44.03], [5.85, 8.94, 44.0], [1.25, 6.01, 43.23], [0.57, 9.33, 43.22], [6.84, 10.91, 42.36], [2.29, 9.66, 42.39], [6.89, 8.79, 41.42], [1.62, 6.75, 41.39], [6.87, 7.09, 40.57], [6.16, 10.39, 40.57], [2.62, 8.68, 39.72], [0.88, 10.72, 39.74], [5.5, 9.85, 38.79], [0.24, 7.8, 38.75], [5.51, 8.15, 37.93], [1.98, 8.13, 37.91], [1.23, 9.73, 37.08], [6.5, 11.76, 37.12], [1.4, 7.63, 36.09], [5.88, 8.91, 36.11], [4.01, 9.17, 35.33], [0.63, 9.26, 35.28], [6.92, 10.75, 34.4], [2.36, 9.53, 34.51]], "largest_force_eV_per_A": 0.071}, "notes_on_the_results": {"warnings": ["Alone, the slab of PdSe has states deep in its gap, as a face that isn't fully reconstructed does. Its bare levels, the dipole and the work may therefore be far from a real surface's, and so may the line-up where the crystals hardly bond.", "The Fermi level has reached r²SCAN's own conduction band, whose carriers hold it back, so the barriers are less sure. The edges are read just behind the relaxed atoms.", "The joined cell has rearranged, moving an atom of Pd in PdSe by 1.7 Å, and another search could end elsewhere.", "Alone, the slab of PdSe has rearranged, moving an atom of Pd by 2.1 Å. Its bare levels are that slab's, and the work is measured against it."]}, "run_times": ["structure search with the learned potential PET-MAD and D3 (294 atoms): 838 s on 16 vCPUs (AMD EPYC).", "r²SCAN+rVV10 potentials and edges of a bulk crystal in our DFT code (48 atoms): 15 s on 16 vCPUs (AMD EPYC).", "HSE06 band edges of a bulk crystal in our DFT code (48 atoms): 32 s on 60 vCPUs (AMD EPYC).", "r²SCAN+rVV10 relaxation of a slab in our DFT code, 3 runs (144 to 294 atoms): 600 to 3,872 s each on 16 vCPUs (Intel Xeon).", "r²SCAN+rVV10 single point of a slab in our DFT code (294 atoms): 881 s on 60 vCPUs (Intel Xeon).", "r²SCAN+rVV10 single point of a slab in our DFT code, 2 runs (144 to 150 atoms): 203 to 405 s each on 16 vCPUs (AMD EPYC)."]}